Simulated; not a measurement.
{"material": "amorphous Si₈₀Al₁₄Ti₆ oxynitride with 30% N", "family": "silicate, aluminate and oxynitride glasses", "design": {"Al": 14, "Mg": 0, "Sr": 0, "La": 0, "Y": 0, "Sc": 0, "Ta": 0, "Ti": 6, "nitrogen": 30}, "nominal_atomic_percent": {"Si": 29.87, "Al": 5.23, "Ti": 2.24, "O": 43.86, "N": 18.8}, "method": "One small cell of this glass, which a learned potential quenched from the melt. r²SCAN in the DFT code relaxed the atoms without spin, in a cell whose volume the potential had set, and HSE06 was run on the result. A gap lies between a cell's highest filled and lowest empty levels at Γ, so tail and defect states count. The formation energy is from the elements' crystals and O₂ and N₂ molecules, with no correction. The quench is many orders of magnitude faster than any real melt's, and the glass has no hydrogen or pores, so a deposited film may be denser or lighter. This composition may crystallise, unmix or lose nitrogen when it is really melted.", "check_against_measurements": "None of these values has been checked against measurements.", "atoms_in_the_cell": {"Al": 4, "N": 14, "O": 35, "Si": 23, "Ti": 2}, "shows_crystalline_order": false, "formation_energy_ev_per_atom": -2.339, "r2scan_gap_ev": 2.425, "hse06_gap_ev": 3.608, "relaxation": {"converged": true, "steps": 8, "energy_change_ev": -0.162, "largest_force_left_ev_per_angstrom": 0.052}, "structure_from_the_learned_potential": {"cubic_cell_side_angstrom": 10.051, "positions_angstrom": {"Al": [[1.064, 9.457, 3.352], [9.837, 4.567, 0.931], [6.834, 3.115, 1.066], [4.952, 5.183, 4.848]], "N": [[7.197, 7.612, 2.124], [0.784, 6.026, 4.426], [0.543, 3.048, 1.548], [8.408, 4.896, 5.399], [9.64, 6.144, 1.849], [7.712, 9.978, 3.943], [5.909, 9.734, 6.077], [5.161, 1.406, 3.817], [1.969, 7.922, 2.802], [3.54, 6.258, 4.32], [4.941, 2.87, 1.191], [8.766, 0.814, 7.658], [7.491, 7.489, 7.012], [7.481, 2.066, 5.297]], "O": [[7.817, 4.707, 1.013], [7.416, 2.315, 2.484], [4.71, 7.276, 7.147], [0.672, 9.45, 5.072], [1.391, 0.116, 7.499], [3.207, 0.041, 5.413], [9.925, 2.77, 9.078], [0.478, 3.306, 4.291], [0.672, 5.033, 9.545], [5.995, 8.963, 8.604], [9.727, 6.407, 7.611], [7.966, 6.853, 9.684], [4.439, 0.966, 9.267], [3.438, 8.555, 9.043], [0.567, 0.581, 9.917], [0.949, 4.602, 6.578], [9.689, 8.512, 2.785], [3.635, 4.561, 6.131], [6.176, 6.381, 5.021], [8.069, 3.451, 7.534], [7.392, 2.241, 9.72], [2.319, 7.962, 6.528], [4.418, 1.977, 6.412], [2.883, 2.993, 3.133], [5.946, 4.115, 6.299], [5.27, 9.257, 0.94], [2.42, 6.12, 8.005], [4.739, 8.516, 3.369], [1.271, 1.018, 2.971], [4.496, 3.487, 8.553], [5.254, 4.053, 3.587], [9.58, 8.604, 8.726], [4.425, 6.848, 1.711], [8.479, 7.472, 4.563], [2.481, 2.475, 9.861]], "Si": [[1.288, 2.613, 3.012], [8.073, 6.393, 1.196], [5.529, 8.055, 1.99], [0.038, 4.653, 5.106], [8.124, 8.476, 3.342], [7.665, 6.499, 5.535], [5.985, 8.342, 7.097], [0.046, 0.045, 8.446], [8.622, 7.377, 8.304], [8.455, 2.27, 8.54], [0.932, 2.164, 0.137], [4.551, 3.47, 6.953], [1.872, 9.522, 6.106], [0.877, 5.45, 8.052], [7.499, 3.585, 6.045], [3.546, 7.364, 3.064], [3.262, 7.511, 7.832], [6.925, 1.46, 3.72], [4.105, 2.47, 9.811], [0.546, 6.96, 2.959], [4.501, 2.808, 2.886], [4.765, 9.48, 9.495], [4.689, 0.737, 5.36]], "Ti": [[7.77, 0.328, 5.943], [2.327, 6.018, 5.595]]}}, "structure_relaxed_by_dft": {"cubic_cell_side_angstrom": 10.051, "positions_angstrom": {"Al": [[1.067, 9.442, 3.341], [9.811, 4.509, 0.882], [6.789, 3.109, 1.053], [4.953, 5.164, 4.846]], "N": [[7.194, 7.569, 2.149], [0.812, 6.036, 4.418], [0.541, 3.035, 1.577], [8.41, 4.902, 5.418], [9.66, 6.091, 1.834], [7.714, 9.988, 3.891], [5.947, 9.775, 6.086], [5.178, 1.413, 3.811], [1.985, 7.918, 2.756], [3.548, 6.286, 4.311], [4.906, 2.862, 1.194], [8.775, 0.821, 7.658], [7.48, 7.484, 7.035], [7.492, 2.067, 5.266]], "O": [[7.8, 4.7, 0.978], [7.422, 2.352, 2.476], [4.702, 7.35, 7.136], [0.694, 9.431, 5.066], [1.405, 0.142, 7.486], [3.226, 0.033, 5.386], [9.823, 2.817, 9.2], [0.461, 3.311, 4.309], [0.71, 5.044, 9.548], [6.013, 8.986, 8.625], [9.716, 6.392, 7.618], [7.984, 6.864, 9.701], [4.404, 0.958, 9.274], [3.456, 8.542, 9.08], [0.567, 0.591, 9.901], [0.953, 4.6, 6.588], [9.693, 8.469, 2.793], [3.647, 4.539, 6.105], [6.165, 6.38, 5.014], [8.043, 3.438, 7.555], [7.309, 2.198, 9.712], [2.31, 7.977, 6.54], [4.411, 1.967, 6.406], [2.873, 2.991, 3.165], [5.951, 4.088, 6.286], [5.285, 9.26, 0.966], [2.439, 6.129, 8.003], [4.741, 8.506, 3.363], [1.282, 1.008, 2.985], [4.481, 3.479, 8.55], [5.236, 4.07, 3.56], [9.607, 8.602, 8.701], [4.446, 6.838, 1.703], [8.457, 7.499, 4.604], [2.447, 2.478, 9.841]], "Si": [[1.284, 2.605, 3.035], [8.087, 6.37, 1.208], [5.541, 8.044, 1.993], [0.047, 4.666, 5.118], [8.124, 8.467, 3.346], [7.644, 6.497, 5.558], [5.999, 8.386, 7.117], [0.061, 0.05, 8.433], [8.634, 7.376, 8.317], [8.415, 2.245, 8.572], [0.906, 2.169, 0.163], [4.546, 3.456, 6.944], [1.888, 9.535, 6.098], [0.896, 5.453, 8.051], [7.504, 3.58, 6.062], [3.555, 7.376, 3.027], [3.261, 7.533, 7.847], [6.926, 1.45, 3.671], [4.071, 2.465, 9.813], [0.563, 6.948, 2.921], [4.481, 2.815, 2.887], [4.774, 9.487, 9.519], [4.707, 0.742, 5.35]], "Ti": [[7.82, 0.368, 5.908], [2.367, 6.036, 5.577]]}}, "run_times": ["a learned potential's quench at 7 K/ps in LAMMPS, 4 melts to a run, 4 runs (399 atoms): 4,714 to 5,205 s each on 4 vCPUs (AMD EPYC).", "a learned potential's quench of 6 small cells in LAMMPS (83 atoms): 313 s on 4 vCPUs (AMD EPYC).", "r²SCAN relaxation, 6 runs (78 to 83 atoms): 25 to 61 s each on 16 vCPUs (AMD EPYC, Intel Xeon).", "r²SCAN single point, 6 runs (78 to 83 atoms): 6 to 10 s each on 16 vCPUs (AMD EPYC).", "HSE06 single point, 6 runs (78 to 83 atoms): 17 to 23 s each on 16 vCPUs (AMD EPYC)."]}